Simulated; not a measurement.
{"material": "F-43m GaSb(100) on I-42d MgSiAs₂(101)", "family": "junctions of semiconductors and insulators", "design": {"substrate": "MgSiAs2", "film": "GaSb", "fit": 1}, "method": "One abrupt interface between two stoichiometric slabs in vacuum, at 0 K, with the film strained to the substrate. Indices are on the axes of each space group's standard setting. Each crystal was relaxed beforehand in r²SCAN+rVV10 in VASP. The learned potential PET-MAD ranked its faces and endings, and with D3 chose the arrangement, and but for magnetic metals and some other magnets set the film's thinning and inner displacements and each slab's far face, which DFT holds as they are. r²SCAN+rVV10 in our DFT code (PAW, 480 eV, dipole correction) relaxed up to 6 Å on each side of the interface, and the same atoms of each slab alone, for up to three pairs of endings. The values are those of the pair with the highest work of separation less the cost of its two cuts, which is the potential's less what the bare slabs gain in DFT. Band edges are those of the unstrained bulk crystals in HSE06, plus any spin–orbit shift from r²SCAN in VASP, lined up by the atoms' potentials in each slab's middle, and followed to the interface along any field there.", "check_against_measurements": {"summary": "The valence offsets were compared with published measurements on 103 pairs, whatever face was measured, and the conduction offsets on 40, many of them derived from measured gaps. They were 0.91 and 0.93 eV off (root mean square). Half of the valence offsets were within 0.38 eV, but 19 missed by over 1 eV, and the worst by 3.9 eV. Sorted afterwards, those with a face that is said to be made neutral by a partly filled plane, or with a warning of a field, did no better than predicting no change, and those with a gap of over 6 eV were about 1.2 eV off. The work and the dipole are unchecked. About a fifth of the library was added after this comparison: most of its magnets, ordered alloys and semimetals, every crystal of over 24 atoms, and those with Pr, Nd or a noble gas.", "properties": {"valence offset": {"bar": "missed, with a mean error in a change of 0.92 eV, against a bar of 0.35 and 1.76 for predicting no change", "least_change_taken_as_resolved": "0.95 eV"}, "conduction offset": {"bar": "missed, with a mean error in a change of 0.70 eV, against a bar of 0.35 and 1.42 for predicting no change", "least_change_taken_as_resolved": "0.95 eV"}}}, "known_limit": "Our DFT code often warns that a k-mesh, which is shifted off Γ, lacks the crystal's symmetry. For 107 bulk crystals with that warning, the HSE06 gaps were within 0.1 eV of VASP's. Its effect on the slabs is untested.", "warnings": ["Nothing tests how far the two crystals would react in time, or whether this interface could be grown. Other faces, endings or oxygen contents can give very different values."], "caution": "Some of these results are doubtful; see the notes after them.", "substrate": {"formula": "MgSiAs2", "space_group": "I-42d", "lattice_lengths_A": [5.901, 5.901, 10.67], "face": "(101)", "cells_in_the_ending": 2, "outer_planes_before_relaxing": "As, Mg₂ at 0.6 Å, As₂ at 1.5 Å, Si₂ at 1.9 Å", "on_the_relaxed_bare_face": "each element's outermost atom lies at a depth of 0.0 Å for As, 0.6 Å for Mg and 2.1 Å for Si", "hse06_gap_eV": 1.76, "r2scan_rvv10_gap_without_spin_orbit_coupling_eV": 1.47, "spin_orbit_coupling_included": true, "bare_ionisation_energy_eV": 5.28, "bare_electron_affinity_eV": 3.52}, "film": {"formula": "GaSb", "space_group": "F-43m", "lattice_lengths_A": [6.11, 6.11, 6.11], "face": "(100)", "cells_in_the_ending": 2, "outer_planes_before_relaxing": "Ga, Sb₂ at 1.5 Å", "on_the_relaxed_bare_face": "each element's outermost atom lies at a depth of 0.0 Å for Ga and 0.1 Å for Sb", "note": "The lattice lengths are the unstrained crystal's, and the bare levels the strained film's.", "hse06_gap_eV": 0.61, "r2scan_rvv10_gap_without_spin_orbit_coupling_eV": 0.49, "spin_orbit_coupling_included": true, "bare_ionisation_energy_eV": 4.27, "bare_electron_affinity_eV": 3.66}, "fit": "4 cells of GaSb(100) on 2 of MgSiAs₂(101), with [010] along [010], in 71.9 Å² and 144 atoms; the film is strained by −0.2% and −3.4% in the plane and +1.9% along its normal", "values": {"valence_offset_eV": 1.04, "conduction_offset_eV": -0.1, "work_of_separation_J_per_m2": 1.17, "shortest_distance_across_A": 2.45, "interface_dipole_eV": 0.04, "alignment": "between types I and II, as the two conduction edges are nearly level"}, "standard_errors": {}, "definitions": {"valence_offset_eV": "The film's valence edge less the substrate's.", "conduction_offset_eV": "The film's conduction edge less the substrate's.", "work_of_separation_J_per_m2": "The energy to part the interface into two relaxed slabs, with the film still strained.", "shortest_distance_across_A": "The shortest distance between an atom of the substrate and one of the film.", "interface_dipole_eV": "How far joining raises the film's levels against the substrate's, from where a common vacuum level puts them."}, "search": ["the learned potential PET-MAD, with D3's dispersion, relaxed 64 placings of 4 pairs of endings, and has a work of separation of 1.14 J/m² for this one", "MgSiAs₂(101) is made neutral by a partly filled outer plane, and ends, before relaxing and in 2 cells of its face, in As, Mg₂ at 0.6 Å, As₂ at 1.5 Å, Si₂ at 1.9 Å", "GaSb(100) is made neutral by a partly filled outer plane, and ends, before relaxing and in 2 cells of its face, in Ga, Sb₂ at 1.5 Å"], "other_endings": ["in the same DFT with MgSiAs₂ ending in Mg, As at 0.6 Å, Mg at 1.3 Å, As₂ at 2.1 Å, which ranks 0.37 J/m² behind: valence offset +0.49 eV, conduction offset −0.66 eV, dipole −0.49 eV and work of separation 0.71 J/m², with a bare ionisation energy of 5.25 eV for MgSiAs₂ and Ga–As nearest across (its joined cell's furthest atom, of Mg, moved 1.67 Å; less sure, for next to no gap in the joined cell, a rearranged joined cell and a rearranged bare slab)", "in the same DFT with GaSb ending in Sb, Ga₂ at 1.5 Å, which ranks 0.43 J/m² behind: valence offset +1.13 eV, conduction offset −0.01 eV, dipole +0.39 eV and work of separation 1.01 J/m², with a bare ionisation energy of 4.53 eV for GaSb and Ga–As nearest across (its joined cell's furthest atom, of Ga, moved 0.61 Å; less sure, for a field in a slab, next to no gap in the joined cell, states deep in a bare slab's gap and a rearranged bare slab)"], "bonding": "shortest distance across 2.45 Å (Ga–As, the film's atom first); contacts within 1.17 times their covalent radii and 0.7 Å of both atoms' shortest: Ga–As 2.8 per nm² at 2.45–2.55 Å, Ga–Si 1.4 per nm² at 2.48 Å, Sb–As 1.4 per nm² at 2.65 Å, Sb–Mg 4.2 per nm² at 2.79–2.86 Å", "structure": {"cell_A": [[5.901, 0.0, 0.0], [0.0, 12.193, 0.0], [0.0, 0.0, 64.0]], "symbols": "As Mg Mg As As Si Si As As Si Si As As Mg Mg As As Mg Mg As As Si Si As As Si Si As As Mg Mg As As Mg Mg As As Si Si As As Si Si As As Mg Mg As As Mg Mg As As Si Si As As Si Si As As Mg Mg As As Mg Mg As As Si Si As As Si Si As As Mg Mg As Ga Sb Sb Ga Ga Sb Sb Ga Ga Sb Sb Ga Ga Sb Sb Ga Ga Sb Sb Ga Ga Sb Sb Ga Ga Sb Sb Ga Ga Sb Sb Ga Ga Sb Sb Ga Ga Sb Sb Ga Ga Sb Sb Ga Ga Sb Sb Ga Ga Sb Sb Ga Ga Sb Sb Ga Ga Sb Sb Ga Ga Sb Sb Ga", "substrate_atoms": 80, "positions_from_the_learned_potential_A": [[3.88, 5.14, 7.32], [3.27, 7.62, 8.13], [0.9, 1.24, 8.4], [4.47, 9.98, 8.31], [1.82, 3.89, 8.44], [2.84, 11.67, 8.9], [5.69, 5.37, 8.97], [1.03, 7.4, 9.45], [4.35, 1.26, 9.63], [5.78, 9.34, 10.21], [3.11, 3.17, 10.36], [1.51, 10.97, 10.79], [4.46, 4.98, 10.91], [0.03, 0.72, 11.67], [2.78, 6.97, 11.52], [4.62, 8.75, 12.22], [1.72, 2.64, 12.22], [2.95, 10.63, 12.91], [0.0, 4.53, 12.91], [4.43, 0.42, 13.74], [1.48, 6.52, 13.74], [2.95, 2.2, 14.2], [0.0, 8.29, 14.2], [1.26, 10.17, 14.84], [4.21, 4.08, 14.84], [0.0, 12.06, 15.49], [2.95, 5.96, 15.49], [1.48, 1.64, 15.95], [4.43, 7.74, 15.95], [0.0, 3.63, 16.78], [2.95, 9.72, 16.78], [4.64, 11.6, 17.43], [1.69, 5.51, 17.43], [2.95, 1.29, 18.07], [0.0, 7.39, 18.07], [4.43, 3.28, 18.9], [1.48, 9.37, 18.9], [2.95, 5.05, 19.36], [0.0, 11.15, 19.36], [1.26, 0.84, 20.01], [4.21, 6.93, 20.01], [0.0, 2.72, 20.65], [2.95, 8.82, 20.65], [1.48, 4.5, 21.11], [4.43, 10.59, 21.11], [0.0, 6.48, 21.94], [2.95, 0.38, 21.94], [4.64, 2.27, 22.59], [1.69, 8.36, 22.59], [2.95, 4.15, 23.23], [0.0, 10.24, 23.23], [4.43, 6.13, 24.07], [1.48, 0.03, 24.07], [2.95, 7.91, 24.53], [0.0, 1.81, 24.53], [1.26, 3.69, 25.17], [4.21, 9.79, 25.17], [0.0, 5.57, 25.82], [2.95, 11.67, 25.82], [1.48, 7.35, 26.28], [4.43, 1.26, 26.28], [0.0, 9.34, 27.11], [2.95, 3.24, 27.11], [4.59, 5.15, 27.76], [1.7, 11.21, 27.76], [2.88, 7.02, 28.5], [5.86, 0.86, 28.39], [4.51, 8.96, 29.2], [1.36, 2.91, 29.15], [3.02, 10.7, 29.64], [5.81, 4.7, 29.71], [1.16, 6.53, 30.49], [4.21, 0.41, 30.37], [0.01, 8.56, 31.07], [2.84, 2.3, 30.85], [1.85, 9.98, 31.5], [4.22, 4.11, 31.44], [0.2, 11.84, 32.05], [2.31, 5.7, 32.65], [1.53, 1.74, 32.72], [1.73, 0.09, 56.68], [0.01, 7.97, 56.56], [3.47, 10.52, 56.56], [4.69, 0.11, 54.92], [1.73, 9.25, 54.93], [3.2, 7.72, 53.33], [0.27, 10.79, 53.32], [1.73, 6.21, 51.78], [4.68, 9.26, 51.78], [0.26, 7.73, 50.22], [3.21, 10.78, 50.22], [4.68, 6.21, 48.66], [1.73, 9.26, 48.66], [3.21, 7.73, 47.11], [0.26, 10.78, 47.11], [1.73, 0.11, 45.55], [4.68, 9.26, 45.55], [0.26, 7.73, 43.99], [3.21, 10.78, 43.99], [4.68, 6.21, 42.44], [1.73, 9.26, 42.44], [3.21, 7.73, 40.88], [0.26, 10.78, 40.88], [1.73, 0.11, 39.32], [4.68, 9.26, 39.32], [0.26, 7.75, 37.77], [3.13, 10.72, 37.77], [4.61, 12.17, 36.22], [1.72, 9.2, 36.11], [3.14, 7.57, 34.55], [0.24, 10.81, 34.63], [4.83, 8.98, 33.23], [1.73, 6.19, 56.68], [0.01, 1.88, 56.56], [3.47, 4.43, 56.56], [4.69, 6.21, 54.92], [1.73, 3.16, 54.93], [3.2, 1.63, 53.33], [0.27, 4.69, 53.32], [1.73, 0.11, 51.78], [4.68, 3.16, 51.78], [0.26, 1.64, 50.22], [3.21, 4.68, 50.22], [4.68, 0.11, 48.66], [1.73, 3.16, 48.66], [3.21, 1.64, 47.11], [0.26, 4.68, 47.11], [1.73, 6.21, 45.55], [4.68, 3.16, 45.55], [0.26, 1.64, 43.99], [3.21, 4.68, 43.99], [4.68, 0.11, 42.44], [1.73, 3.16, 42.44], [3.21, 1.64, 40.88], [0.26, 4.68, 40.88], [1.73, 6.21, 39.32], [4.68, 3.16, 39.32], [0.24, 1.62, 37.71], [3.27, 4.71, 37.82], [4.69, 6.25, 36.22], [1.79, 3.24, 36.28], [3.36, 1.8, 34.66], [0.54, 4.94, 34.76], [5.37, 3.1, 33.36]], "relaxed_positions_A": [[3.88, 5.14, 7.32], [3.27, 7.62, 8.13], [0.9, 1.24, 8.4], [4.47, 9.98, 8.31], [1.82, 3.89, 8.44], [2.84, 11.67, 8.9], [5.69, 5.37, 8.97], [1.03, 7.4, 9.45], [4.35, 1.26, 9.63], [5.78, 9.34, 10.21], [3.11, 3.17, 10.36], [1.51, 10.97, 10.79], [4.46, 4.98, 10.91], [0.03, 0.72, 11.67], [2.78, 6.97, 11.52], [4.62, 8.75, 12.22], [1.72, 2.64, 12.22], [2.95, 10.63, 12.91], [0.0, 4.53, 12.91], [4.43, 0.42, 13.74], [1.48, 6.52, 13.74], [2.95, 2.2, 14.2], [0.0, 8.29, 14.2], [1.26, 10.17, 14.84], [4.21, 4.08, 14.84], [0.0, 12.06, 15.49], [2.95, 5.96, 15.49], [1.48, 1.64, 15.95], [4.43, 7.74, 15.95], [0.0, 3.63, 16.78], [2.95, 9.72, 16.78], [4.64, 11.6, 17.43], [1.69, 5.51, 17.43], [2.95, 1.29, 18.07], [0.0, 7.39, 18.07], [4.43, 3.28, 18.9], [1.48, 9.37, 18.9], [2.95, 5.05, 19.36], [0.0, 11.15, 19.36], [1.26, 0.84, 20.01], [4.21, 6.93, 20.01], [0.0, 2.72, 20.65], [2.95, 8.82, 20.65], [1.48, 4.5, 21.11], [4.43, 10.59, 21.11], [0.0, 6.48, 21.94], [2.95, 0.38, 21.94], [4.64, 2.27, 22.59], [1.69, 8.36, 22.59], [2.95, 4.15, 23.23], [0.0, 10.24, 23.23], [4.43, 6.13, 24.07], [1.48, 0.03, 24.07], [2.95, 7.91, 24.53], [0.0, 1.81, 24.53], [1.26, 3.69, 25.17], [4.21, 9.79, 25.17], [0.0, 5.57, 25.82], [2.95, 11.67, 25.82], [1.48, 7.35, 26.28], [4.43, 1.26, 26.28], [0.0, 9.34, 27.11], [2.95, 3.24, 27.11], [4.59, 5.16, 27.76], [1.71, 11.21, 27.76], [2.88, 7.02, 28.51], [5.86, 0.85, 28.4], [4.53, 8.95, 29.2], [1.36, 2.9, 29.14], [3.02, 10.69, 29.64], [5.82, 4.68, 29.71], [1.17, 6.51, 30.49], [4.2, 0.42, 30.38], [0.04, 8.54, 31.05], [2.82, 2.3, 30.86], [1.85, 9.97, 31.5], [4.21, 4.12, 31.43], [0.21, 11.85, 32.04], [2.31, 5.69, 32.67], [1.53, 1.74, 32.73], [1.71, 0.09, 56.67], [-0.01, 7.97, 56.54], [3.45, 10.52, 56.54], [4.67, 0.11, 54.91], [1.71, 9.25, 54.92], [3.18, 7.72, 53.31], [0.25, 10.79, 53.31], [1.71, 6.21, 51.77], [4.66, 9.26, 51.77], [0.24, 7.73, 50.21], [3.19, 10.78, 50.21], [4.66, 6.21, 48.65], [1.71, 9.26, 48.65], [3.19, 7.73, 47.1], [0.24, 10.78, 47.1], [1.71, 0.11, 45.54], [4.66, 9.26, 45.54], [0.24, 7.73, 43.98], [3.19, 10.78, 43.98], [4.66, 6.21, 42.42], [1.71, 9.26, 42.42], [3.19, 7.73, 40.87], [0.24, 10.78, 40.87], [1.71, 0.11, 39.31], [4.66, 9.26, 39.31], [0.25, 7.75, 37.77], [3.11, 10.72, 37.77], [4.58, 12.16, 36.21], [1.71, 9.19, 36.12], [3.14, 7.59, 34.55], [0.27, 10.85, 34.64], [4.88, 8.96, 33.26], [1.71, 6.19, 56.67], [-0.01, 1.88, 56.54], [3.45, 4.43, 56.54], [4.67, 6.21, 54.91], [1.71, 3.16, 54.92], [3.18, 1.63, 53.31], [0.25, 4.69, 53.31], [1.71, 0.11, 51.77], [4.66, 3.16, 51.77], [0.24, 1.64, 50.21], [3.19, 4.68, 50.21], [4.66, 0.11, 48.65], [1.71, 3.16, 48.65], [3.19, 1.64, 47.1], [0.24, 4.68, 47.1], [1.71, 6.21, 45.54], [4.66, 3.16, 45.54], [0.24, 1.64, 43.98], [3.19, 4.68, 43.98], [4.66, 0.11, 42.42], [1.71, 3.16, 42.42], [3.19, 1.64, 40.87], [0.24, 4.68, 40.87], [1.71, 6.21, 39.31], [4.66, 3.16, 39.31], [0.21, 1.62, 37.7], [3.25, 4.72, 37.81], [4.68, 6.26, 36.22], [1.78, 3.23, 36.28], [3.36, 1.82, 34.65], [0.52, 4.93, 34.77], [5.36, 3.1, 33.34]], "largest_force_eV_per_A": 0.028}, "notes_on_the_results": {"warnings": ["MgSiAs₂'s bare levels, and so the dipole, are those of its partly filled plane, and may be far from a real surface's. So may the line-up, where the crystals hardly bond.", "GaSb's bare levels, and so the dipole, are those of its partly filled plane, and may be far from a real surface's. So may the line-up, where the crystals hardly bond.", "Alone, the slab of MgSiAs₂ has rearranged, moving an atom of Mg by 3.4 Å. Its bare levels are that slab's, and the work is measured against it.", "Alone, the slab of GaSb has rearranged, moving an atom of Ga by 1.3 Å. Its bare levels are that slab's, and the work is measured against it."]}, "run_times": ["structure search with the learned potential PET-MAD and D3 (144 atoms): 386 s on 16 vCPUs (AMD EPYC).", "r²SCAN+rVV10 potentials and edges of a bulk crystal in our DFT code, 2 runs (2 to 8 atoms): 4 to 14 s each on 16 vCPUs (AMD EPYC, Intel Xeon).", "HSE06 band edges of a bulk crystal in our DFT code, 2 runs (2 to 8 atoms): 8 to 16 s each on 16 vCPUs (AMD EPYC).", "r²SCAN+rVV10 relaxation of a slab in our DFT code, 7 runs (64 to 144 atoms): 73 to 600 s each on 16 vCPUs (AMD EPYC).", "r²SCAN+rVV10 single point of a slab in our DFT code, 7 runs (64 to 144 atoms): 81 to 214 s each on 16 vCPUs (AMD EPYC, Intel Xeon)."]}